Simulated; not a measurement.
{"reaction": "HfI4 + cyclo[NHSiH2NHSiH2] → Hf(NHSiH2NHSiH2I)I3", "site": "cyclo[NHSiH2NHSiH2] stands for a silazane ring of two Si. The surface is silicon nitride.", "what": "Exchange, which opens the ring. It breaks Hf–I and Si–N, and makes Hf–N and Si–I.", "about": "In area-selective deposition, unwanted growth often starts at a few sites or flaws of the surface that should stay bare. This is one first reaction at such a site, of a precursor, a fragment of one, an inhibitor, a co-reactant or a by-product. The second reactant is a small molecule that stands for one site of a surface, and its other groups only cap the bonds that would go on into the solid. It's free in the gas, so it lacks the solid's stiffness, crowding and neighbouring sites, and a cap that bends round and binds can set a value or a trend. Each molecule is taken as a monomer, though some dimerise, as many of Al's do. The entropies and rates are those of two free molecules, so they don't give a chance of sticking to a surface. The reaction was listed by rule, so the same pair may react faster in another way, and its molecules may never have been made. A complex may be held by a cap, and needn't be the lowest. Formulas show which atoms were joined at the start, and no multiple bonds.", "method": {"program": "PySCF 2.15.1, in Gaussian basis sets with density fitting. Elements beyond Kr have scalar-relativistic core potentials, and lighter ones no relativity.", "search": "The learned potential OrbMol-v2 searched each molecule's shapes, conformers and spins. It sought the path from random guesses with the bonds half made, and by drawing the free molecules together, and followed each saddle down on both sides. Isomers of one complex are taken to interconvert freely.", "structures": "The lowest few forms of each molecule and the lowest path's saddles were relaxed in ωB97X-D3(BJ), in def2-TZVP with def2-SVP on C and H. So were that path's intermediates, and the reactants' complex and the deepest one where the potential binds them by over 34 kJ/mol, in one whole spin. That functional also gave the harmonic vibrations (by finite differences), the dipoles, the Mayer bond orders and the Hirshfeld charges, whose free atoms are spherical, spin-restricted Hartree–Fock ones.", "energies": "Single points on those structures in def2-TZVPD, with no counterpoise correction. ωB97M-V is the main method, and each molecule has the spin that is lowest in it. Open shells are unrestricted, and so is a singlet saddle, pair's complex or molecule with a partly filled d shell, where ωB97X-D3(BJ) finds that lower. Those states were tested for stability only in that functional, from which the others start. The d⁰ molecules of Cr, Ru and Os were tested too, unless a doubt says otherwise, but are taken as open shells only where all four functionals prefer that by 8 kJ/mol or more, since exact exchange favours it. Other singlet molecules are restricted and untested. r²SCAN has no exact exchange, and usually puts barriers too low. Spin–orbit coupling is left out, but for the levels of free O, OH and halogen atoms, which are from separate first-order PBE0 runs in our DFT code.", "thermal_terms": "Ideal gases at 1 bar, of rigid rotors with unscaled harmonic vibrations, each in one conformer. The entropy of modes under about 100 cm⁻¹ is damped by Grimme's formula. All the methods share these terms.", "rates": "Transition-state theory from the free reactants over each saddle, with Eckart's tunnelling. That is in series with their meeting, as hard spheres 5 Å across, and with the products' parting, by detailed balance with such a meeting (or for a single product, with its falling apart at kT/h). They're forward rates, in the limit of high pressure, with any complex in a steady state. An error of 10 kJ/mol changes one eightfold at 300 °C. The shared entropies' error can be tenfold too, and isn't in the spread."}, "known_errors": ["Against measurements on small molecules, ωB97M-V missed three of our five marks. Its reaction enthalpies are off by 7 kJ/mol on average (8%) in 27 cases with no transition metal, which passed, and by 20 (24%) in 14 with one, which missed. Its 16 rates of abstraction are off threefold on average, which passed. Its 12 other rates are off twentyfold, and their changes between like cases by 106%, which missed. The worst are its only two of transition metals: Ti(NMe2)4 with NH3 is ten million times too slow, for no known reason, and Fe(CO)4 with H2, which changes spin, 20,000 times too fast. Its 20 activation energies are off by 7 kJ/mol (42%), which missed. In that order CCSD(T), which lacks that Ti case, is off by 6%, 16%, elevenfold, eightfold and 21%. Four more cases have no calculated rate. Nearly all the rates are of silanes and germanes, and none is of Mo, W, Ru, Rh or Ir, nor of an exchange between centres, a silylation, an addition to an oxo or a transfer of O.", "In 47 random cases with a rate, most of them small, a separate search from other random starts gave one over ten times higher in 1 (2%), by 300,000 times, and over ten times lower in 2.", "DFT refines only the potential's lowest saddle for a stage, unless that fails. ", "No site's model was checked against a measurement on a surface. So a small difference between two sites may be chance."], "molecules": {"HfI4": {"spin": "singlet", "reacting_bonds": ["Hf–I 2.64 Å, order 1.26"], "charges_e": ["Hf +0.39"], "dipole_D": 0.0, "symmetry_number": 12}, "cyclo[NHSiH2NHSiH2]": {"spin": "singlet", "reacting_bonds": ["Si–N 1.73 Å, order 1.05"], "charges_e": ["Si +0.42"], "dipole_D": 0.0, "symmetry_number": 4}, "Hf(NHSiH2NHSiH2I)I3": {"spin": "singlet", "reacting_bonds": ["Hf–N 2.03 Å, order 1.10", "Si–I 2.43 Å, order 1.13"], "charges_e": ["Hf +0.50", "Si +0.32"], "dipole_D": 3.45, "symmetry_number": 1}}, "the_parted_bond_in_the_product": "Hf–I 5.75 Å, order 0.00", "reaction_enthalpy_at_298_K_kJ_mol": {"ωB97M-V": -107.5, "PW6B95-D3(BJ)": -96.8, "PBE0-D3(BJ)": -106.5, "r²SCAN-D4": -95.0, "range": "12.5 kJ/mol, 12% of their mean size", "signs": "agree"}, "of_which_zero_point_kJ_mol": 7.0, "reaction_entropy_at_298_K_J_mol_K": -158.8, "ωB97M-V_reaction_free_energy_at_1_bar_kJ_mol": {"100 °C": -47.4, "200 °C": -30.3, "300 °C": -13.3, "400 °C": 3.6}, "paths": [{"whole_spin": "singlet", "tries": 128, "path": "The lowest found. A lower one may exist.", "stages": [{"saddle_between": "the reactants' complex and the product, by descents in DFT", "imaginary_mode_cm-1": "110i", "enthalpy_over_the_free_reactants_at_298_K_kJ_mol": {"ωB97M-V": -16.3, "PW6B95-D3(BJ)": -21.4, "PBE0-D3(BJ)": -23.8, "r²SCAN-D4": -7.5, "range": "16.3 kJ/mol, 94% of their mean size", "signs": "agree"}, "of_which_zero_point_kJ_mol": 6.5, "entropy_at_298_K_J_mol_K": -172.8, "parting": ["Hf–I 2.82 Å, order 0.76", "Si–N 1.94 Å, order 0.71"], "forming": ["Hf–N 2.20 Å, order 0.61", "Si–I 2.79 Å, order 0.53"], "charge_on_the_first_reactants_atoms_e": -0.02, "structure_Å": "Hf 0.00 0.00 0.00; I -0.26 -1.08 2.40; I -2.18 1.78 0.14; I 1.69 2.07 0.02; I 1.66 -1.77 -1.21; N -1.51 -0.83 -1.36; H -1.57 -1.83 -1.21; Si -3.27 -0.06 -1.66; H -4.38 0.93 -1.61; H -3.95 -1.30 -1.17; N -2.67 0.12 -3.28; H -3.08 0.68 -4.00; Si -1.06 -0.42 -3.04; H -0.04 0.65 -2.99; H -0.59 -1.57 -3.84"}], "lowest_complexes_found": [{"what": "the reactants' complex", "enthalpy_over_the_free_reactants_at_298_K_kJ_mol": {"ωB97M-V": -91.6, "PW6B95-D3(BJ)": -92.3, "PBE0-D3(BJ)": -88.9, "r²SCAN-D4": -72.6, "range": "19.7 kJ/mol, 23% of their mean size", "signs": "agree"}, "entropy_at_298_K_J_mol_K": -168.7, "parting": ["Hf–I 2.70 Å, order 1.09", "Si–N 1.80 Å, order 0.86"], "forming": ["Hf–N 2.31 Å, order 0.44", "Si–I 3.69 Å, order 0.04"], "charge_on_the_first_reactants_atoms_e": -0.12}]}], "rates": {"°C": [100, 200, 300, 400], "log10_rate_constant_cm3_per_molecule_and_s": {"ωB97M-V": [-13.3, -13.6, -13.9, -14.0], "PW6B95-D3(BJ)": [-12.5, -13.1, -13.4, -13.6], "PBE0-D3(BJ)": [-12.2, -12.8, -13.2, -13.4], "r²SCAN-D4": [-14.5, -14.6, -14.7, -14.7], "range": [2.3, 1.8, 1.5, 1.3]}, "ωB97M-V_log10_chance_per_collision": [-3.7, -4.1, -4.4, -4.5], "ωB97M-V_limited_at_300_°C_by": "a saddle", "ωB97M-V_tunnelling_factor_at_the_highest_saddle": [1.0, 1.0, 1.0, 1.0]}, "doubts": ["Some of these results are doubtful; see the notes after them."], "notes_on_the_results": {"doubts": ["In the product the new group has bent back and binds the metal again (Hf–N 2.42 Å, order 0.34), which lowers its enthalpy and entropy. A surface may not allow that, unless it's by a neighbouring group of the site itself.", "cyclo[NHSiH2NHSiH2] has an imaginary mode, of 164i cm⁻¹, which is counted as real. A lower structure may lie near.", "Its highest saddle lies below the free reactants in electronic energy, where transition-state theory overstates the rate. No barrier was sought on the way into the complex before it."]}, "run_times": ["search over shapes, conformers and spins, with the learned potential OrbMol-v2, 3 runs (5 to 15 atoms): 14 to 50 s each on 4 vCPUs (AMD EPYC, Intel Xeon).", "ωB97X-D3(BJ) relaxations and vibrations, and single points in four functionals, in PySCF, 2 runs (5 to 10 atoms): 187 to 308 s each on 8 vCPUs (AMD EPYC).", "ωB97X-D3(BJ) relaxations and vibrations, and single points in four functionals, in PySCF (15 atoms): 3,130 s on 16 vCPUs (AMD EPYC).", "search for a reaction's path, with the learned potential OrbMol-v2, 2 runs (15 atoms): 311 to 521 s each on 16 vCPUs (AMD EPYC).", "ωB97X-D3(BJ) saddle search and vibrations, and single points in four functionals, in PySCF (15 atoms): 6,883 s on 16 vCPUs (AMD EPYC).", "ωB97X-D3(BJ) relaxation of a complex, its vibrations, and single points in four functionals, in PySCF (15 atoms): 4,412 s on 16 vCPUs (AMD EPYC)."]}